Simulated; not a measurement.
{"formula": "La3Ge6N11", "space_group": "P4bm", "property": "relaxed structure and formation energy", "method": {"name": "r²SCAN", "program": "dft", "known_error": "On compounds other than oxides and halides in our tests, it missed measured formation enthalpies by 0.06 eV per atom and volumes by 1.6% on average. Its competing phases and elements may have used any of our builds. Put on one zero, their energies agreed within 0.13 meV per atom in nine of ten, but about one magnetic run in fifty ended in another state."}, "notes": ["A learned potential took the relaxation's first steps, and DFT finished it. No distortion of lower symmetry was looked for, except any that an order of spins or orbitals brings, so the crystal may be unstable against one.", "The hull is built from a list of measured and predicted phases of these elements, in the same method. Most of those were relaxed by a learned potential and then loosely by DFT, which in a few left the potential's cell as it was.", "A label such as La1 counts that element's sites, in the structure's order.", "The formation energy is relative to double hcp La, diamond Ge and N₂ molecules.", "Our list of phases has no other structure of this formula, so none was compared.", "The gap in r²SCAN is typically 20 to 30% too narrow, by our tests."], "structure": {"cell": {"a": 10.536, "c": 5.115}, "sites": [["La", "2a", 0, 0, 0], ["La", "4c", 0.1797, 0.6797, 0.0108], ["Ge", "4c", 0.3811, 0.8811, 0.063], ["Ge", "8d", 0.079, 0.2084, 0.547], ["N", "2b", 0.5, 0, 0.1143], ["N", "4c", 0.3487, 0.8487, 0.7108], ["N", "8d", 0.0788, 0.2214, 0.1877], ["N", "8d", 0.0804, 0.8177, 0.678]], "relaxed_in": "r²SCAN", "before_relaxation": {"source": "a guess, made by putting other elements into another crystal's structure, and relaxing or resizing it with learned potentials", "space_group": "P4bm", "cell": {"a": 10.512, "c": 5.105}, "sites": [["La", "2a", 0, 0, 0], ["La", "4c", 0.1799, 0.6799, 0.0163], ["Ge", "4c", 0.3812, 0.8812, 0.0629], ["Ge", "8d", 0.0784, 0.2087, 0.5485], ["N", "2b", 0.5, 0, 0.1169], ["N", "4c", 0.3504, 0.8504, 0.709], ["N", "8d", 0.079, 0.2215, 0.1896], ["N", "8d", 0.0812, 0.8173, 0.681]]}}, "values": {"formation_energy_eV_per_atom": -0.705, "energy_above_hull_meV_per_atom": 0, "cohesive_energy_eV_per_atom": 5.09, "band_gap_eV": 3.44, "gap_is_direct": true, "least_direct_gap_eV": 3.44, "density_g_per_cm3": 5.89, "volume_Å3_per_atom": 14.2, "magnetic_order": "none", "dimensions_of_bonding": 3, "is_polar": true, "nearest_neighbours_Å": {"Ge–N": 1.79, "La–N": 2.47}, "neighbours": {"La1": "8 N (4 at 2.66 and 4 at 2.67 Å), 8 Ge (4 at 3.30 and 4 at 3.65 Å) and 4 La at 3.87 Å", "La2": "8 N at 2.47 to 3.05 Å, 5 Ge (1 at 3.01, 2 at 3.22 and 2 at 3.49 Å) and 2 La at 3.87 Å [4 more Ge at 3.75 to 3.80 Å]", "Ge1": "4 N (1 at 1.79, 2 at 1.85 and 1 at 1.86 Å), 3 La (1 at 3.01 and 2 at 3.22 Å) and 4 Ge (2 at 3.10 and 2 at 3.23 Å) [GeN₄ tetrahedron, angles 102 to 115°]", "Ge2": "4 N (1 at 1.83, 1 at 1.84 and 2 at 1.86 Å), 5 Ge at 3.10 to 3.32 Å and 1 La at 3.30 Å [GeN₄ tetrahedron, angles 100 to 114°]", "N1": "2 Ge at 1.79 Å (163° apart) and 2 La at 2.73 Å", "N2": "3 Ge at 1.86 Å and 1 La at 2.95 Å", "N3": "2 Ge at 1.84 and 1.85 Å (114° apart) and 3 La (1 at 2.66, 1 at 2.74 and 1 at 3.05 Å)", "N4": "2 Ge at 1.83 and 1.86 Å (128° apart) and 2 La at 2.47 and 2.67 Å"}, "lowest_mixture_of_other_formulas": [{"formula": "LaGe3N5", "space_group": "P2_12_12_1", "share_of_atoms": 0.787, "formation_energy_eV_per_atom": -0.566, "structure_is_by_analogy": true}, {"formula": "La5Ge3N9", "space_group": "Aea2", "share_of_atoms": 0.212, "formation_energy_eV_per_atom": -1.076, "structure_is_by_analogy": true}], "energy_above_that_mixture_meV_per_atom": -31}, "notes_on_the_results": {"notes": ["Through its 8 N, La1 shares faces with 4 La, edges with 4 Ge, and corners with 8 Ge. Through its 8 N, La2 shares faces with 2 La and 1 Ge, edges with 4 Ge, and corners with 5 La and 6 Ge. Through its 4 N, Ge1 shares a face with 1 La, edges with 2 La, and corners with 2 La and 5 Ge (Ge–N–Ge 114 to 163°). Through its 4 N, Ge2 shares edges with 2 La, and corners with 4 La and 5 Ge (Ge–N–Ge 114 to 128°).", "The relaxed crystal is itself among the listed phases, one built by analogy with a form of La₃Si₆N₁₁.", "No moments survive from a start with parallel spins.", "The band gap is direct, at Z."]}, "run_times": {"relaxation_and_ground_state": ["The learned potential PET-MAD, first guess at the structure, which DFT may not use (40 atoms): 18 s on 4 vCPUs (AMD EPYC).", "r²SCAN single point, 2 runs (40 atoms): 10 s (72 k-points) and 18 s (24 k-points, spin-polarised) on 16 vCPUs (AMD EPYC).", "r²SCAN relaxation (40 atoms, 24 k-points, 5 steps): 14 s on 16 vCPUs (AMD EPYC).", "r²SCAN single point with band energies, 2 runs (40 atoms, 24 k-points): 14 s (bands at 10 k-points) and 28 s (bands at 36 k-points) on 16 vCPUs (AMD EPYC).", "Together these used 24 vCPU-minutes."]}}